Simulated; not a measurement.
{"formula": "Rb2SbO(OH)5", "space_group": "P-1", "property": "effective masses", "method": {"name": "r²SCAN without spin–orbit coupling or phonons, as the bare bands' conductivity masses, averaged over each edge's carriers at 300 K", "program": "The DFT code and BoltzTraP2 26.3.1", "known_error": "We have no test on bands as narrow as its holes', whose masses depend strongly on the functional, and whose real carriers often hop as small polarons, while in our tests the electrons' masses of 12 semiconductors were 8% off HSE06's."}, "notes": ["A carrier's mass is the harmonic mean over directions.", "The distance to the next band is the least at one k-point, among the states within 0.1 eV of the edge.", "A density-of-states mass gives the effective density of states at 300 K, and can lie under the conductivity mass where a band isn't parabolic.", "Values are capped at 50 mₑ. A heavier mass is only rough, and the interpolation's noise can make it far too light.", "Coordinates of k are in the reciprocal axes of the conventional cell.", "The remaining notes are on the crystal's structure and ground state.", "The gap in r²SCAN is typically 20 to 30% too narrow, by our tests."], "values": {"electron_mass_mₑ": 0.49, "electron_masses_by_direction_mₑ": {"at 13° from the normal to the ab plane": 0.45, "at 20° from b": 0.5, "at 13° from a": 0.51}, "electron_density_of_states_mass_mₑ": 0.48, "effective_density_of_conduction_states_at_300_K_per_cm3": 8.3e+18, "conduction_bottom_at": "Γ", "distance_to_the_next_conduction_band_eV": 1.55, "hole_mass_mₑ": 16, "hole_masses_by_direction_mₑ": {"at 2° from a": 6.0, "at 2° from the normal to the ab plane": "over 50", "at 3° from b": "over 50"}, "hole_density_of_states_mass_mₑ": 14, "effective_density_of_valence_states_at_300_K_per_cm3": 1.4e+21, "valence_top_at": "zone-boundary point k = (0, 0, 0.5)", "distance_to_the_next_valence_band_eV": 0.04}, "structure": {"cell": {"a": 5.353, "b": 6.808, "c": 9.348, "alpha": 84.45, "beta": 78.54, "gamma": 86.55}, "sites": [["Rb", "2i", 0.1665, 0.2301, 0.4164], ["Rb", "2i", 0.27, 0.693, 0.9251], ["Sb", "2i", 0.4687, 0.2311, 0.7256], ["O", "2i", 0.2215, 0.4502, 0.6739], ["O", "2i", 0.2292, 0.0198, 0.7046], ["O", "2i", 0.2535, 0.2485, 0.9256], ["O", "2i", 0.3143, 0.564, 0.2237], ["O", "2i", 0.3167, 0.9802, 0.1765], ["O", "2i", 0.3512, 0.7826, 0.4707], ["H", "2i", 0.1329, 0.5899, 0.2615], ["H", "2i", 0.1355, 0.9582, 0.2127], ["H", "2i", 0.3002, 0.9471, 0.618], ["H", "2i", 0.2987, 0.1416, 0.9941], ["H", "2i", 0.3009, 0.5484, 0.596]], "relaxed_in": "r²SCAN", "starting_structure": "a guess, made by putting other elements into another crystal's structure, and relaxing or resizing it with learned potentials"}, "ground_state": {"method": "r²SCAN", "program": "dft", "energy_above_hull_meV_per_atom": 0, "magnetic_order": "none"}, "notes_on_the_results": {"notes": ["Holes, whose edge lies at the zone-boundary point k = (0, 0, 0.5): 6.02 mₑ at 2° from a, 82 at 2° from the normal to the ab plane and 250 at 3° from b, with a harmonic mean of 16.5. Their density-of-states mass, with all bands and valleys, is 14.3 mₑ. At the edge's own wavevector, the next band lies 0.09 eV lower. Among the states within 0.1 eV of the edge, that vertical distance falls to about 0.04 eV."]}, "run_times": {"this_property": ["r²SCAN single point with band energies, 5 runs (28 atoms, 30 k-points): from 9 s (bands at 245 k-points) to 27 s (bands at 243 k-points) on 16 vCPUs, summing to 90 s.", "BoltzTraP2, band interpolation and Boltzmann transport (28 atoms, 5 bands, 537 irreducible k-points): 7 s on 4 vCPUs (AMD EPYC).", "Together these used 24 vCPU-minutes."]}}